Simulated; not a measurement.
{"formula": "Mn2Ga9", "space_group": "P2_1/c", "property": "magnetic ground state among collinear orders", "method": {"name": "r²SCAN", "program": "dft", "known_error": "On metals of V to Ni other than oxides and halides in our tests, it told rightly whether a magnet has a net moment or is an antiferromagnet in 82 of 96, made strong magnets' net moments 14% too large on average, and gave moments to 13 of 22 that have no magnetic order. Its competing phases and elements may have used any of our builds. Put on one zero, their energies agreed within 0.13 meV per atom in nine of ten, but about one magnetic run in fifty ended in another state."}, "notes": ["The moments are spins alone, and a site's is that within a sphere whose radius is about 0.4 of its atom's shortest bond.", "A label such as Ga4 counts that element's sites, in the structure's order.", "Plain r²SCAN's moments in the antiferromagnetic metals that we tested were about right where the measured ones are large, but 1 to 2 μB too high where those are about 2 μB or less. Plain r²SCAN also gives moments, small or large, to many metals that have no magnetic order."], "caution": "Some of these results are doubtful; see the notes after them.", "structure": {"cell": {"a": 6.356, "b": 6.189, "c": 9.591, "beta": 99.2}, "sites": [["Mn", "4e", 0.2489, 0.1384, 0.8451], ["Ga", "2a", 0, 0, 0], ["Ga", "4e", 0.1149, 0.9593, 0.2918], ["Ga", "4e", 0.201, 0.1117, 0.5583], ["Ga", "4e", 0.3875, 0.701, 0.486], ["Ga", "4e", 0.508, 0.1072, 0.2655]], "relaxed_in": "r²SCAN", "starting_structure": "a guess, made by putting other elements into a known structure and scaling its cell"}, "values": {"magnetic_order": "antiferromagnetic", "kind_of_order_is_decided_in_this_method": true, "net_moment_μB_per_formula_unit": 0.0, "site_moments_μB": {"Mn": [3.04, -3.04], "Ga4": [0.04, -0.04]}, "list_of_orders": [{"order": "the ground state's order (spins opposed in none of the Mn–Mn pairs at 4.35 Å, none at 4.59 Å and all at 4.99 Å)", "energy_meV_per_magnetic_atom": -90}, {"order": "spins opposed in all of the Mn–Mn pairs at 4.35 Å, none at 4.59 Å and 3/5 at 4.99 Å", "energy_meV_per_magnetic_atom": -53}, {"order": "spins opposed in none of the Mn–Mn pairs at 4.35 Å, all at 4.59 Å and 1/5 at 4.99 Å", "energy_meV_per_magnetic_atom": -18.6}, {"order": "spins opposed in all of the Mn–Mn pairs at 4.35 Å, all at 4.59 Å and 3/5 at 4.99 Å", "energy_meV_per_magnetic_atom": -6.3}, {"order": "parallel spins", "energy_meV_per_magnetic_atom": 0}]}, "ground_state": {"method": "r²SCAN", "program": "dft", "energy_above_hull_meV_per_atom": 103}, "notes_on_the_results": {"notes": ["By their coarse meshes of k-points, the list's energies can be several meV off.", "The crystal's relaxation moved far from the starting structure.", "Spins are parallel out to 4.59 Å, and opposed in all of the Mn–Mn pairs at 4.99 Å and in none at 6.00 Å. The spins form alternating (1 0 −2) layers, 4.1 Å apart.", "This is the lowest state found from 31 collinear starts. The list's distances and energies, per Mn, are from rougher runs with fewer k-points, on one structure close to the final one. With the two compared states relaxed and with the full k-points, this state lies 56 meV per Mn below parallel spins. The list leaves out further states, from −2.0 up."]}}